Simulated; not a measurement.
{"formula": "KBiZn4O7", "space_group": "P6_3mc", "property": "effective masses", "method": {"name": "r²SCAN without spin–orbit coupling or phonons, as the bare bands' conductivity masses, averaged over each edge's carriers at 300 K", "program": "The DFT code and BoltzTraP2 26.3.1"}, "notes": ["A carrier's mass is the harmonic mean over directions.", "The distance to the next band is the least at one k-point, among the states within 0.1 eV of the edge.", "Spin–orbit coupling on its heavy atoms can change the masses markedly.", "The remaining notes are on the crystal's structure and ground state.", "The gap of an oxide of Zn, Cd, In or tetravalent Sn in r²SCAN is often half the real one."], "caution": "Some of these results are doubtful; see the notes after them.", "values": {"electron_mass_mₑ": 0.12, "electron_density_of_states_mass_mₑ": 0.11, "effective_density_of_conduction_states_at_300_K_per_cm3": 8.9e+17, "conduction_bottom_at": "Γ", "distance_to_the_next_conduction_band_eV": 1.28, "hole_mass_mₑ": 3.0, "hole_masses_by_direction_mₑ": {"in the ab plane": 2.1, "along c": 13}, "hole_density_of_states_mass_mₑ": 9.0, "effective_density_of_valence_states_at_300_K_per_cm3": 6.7e+20, "valence_top_at": "Γ", "distance_to_the_next_valence_band_eV": 0.0}, "structure": {"cell": {"a": 6.246, "c": 10.159}, "sites": [["K", "2b", "1/3", "2/3", 0], ["Bi", "2b", "1/3", "2/3", 0.3742], ["Zn", "2a", 0, 0, 0.4322], ["Zn", "6c", 0.1706, 0.8294, 0.6863], ["O", "2a", 0, 0, 0.241], ["O", "6c", 0.1719, 0.8281, 0.4947], ["O", "6c", 0.4946, 0.5054, 0.2546]], "relaxed_in": "r²SCAN", "starting_structure": "a guess, made by putting other elements into another crystal's structure, and relaxing or resizing it with learned potentials"}, "ground_state": {"method": "r²SCAN", "program": "dft", "energy_above_hull_meV_per_atom": 0, "magnetic_order": "none"}, "notes_on_the_results": {"notes": ["The gap of these bands, 0.45 eV, is well under HSE06's with spin–orbit coupling, 1.55, so a light band's mass is probably too light."], "on_the_method": {"known_error": "These bands' gap is far from HSE06's, which our tests don't cover, and a light band's mass can then be off by a factor of two or more."}}, "run_times": {"this_property": ["r²SCAN single point with band energies, 6 runs (26 atoms, 75 k-points): from 18 s (bands at 24 k-points) to 3.1 min (bands at 320 k-points) on 16 vCPUs (Intel Xeon), summing to 7.8 min.", "r²SCAN single point with band energies (26 atoms, 75 k-points, bands at 1 k-point): 30 s on 4 vCPUs (Intel Xeon).", "BoltzTraP2, band interpolation and Boltzmann transport (26 atoms, 7 bands, 321 irreducible k-points): 13 s on 4 vCPUs (AMD EPYC).", "Together these used 2.1 vCPU-hours."]}}